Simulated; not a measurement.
{"formula": "AgIrF5", "space_group": "C2/c", "property": "altermagnetism and spin splitting", "method": {"name": "r²SCAN", "program": "dft", "known_error": "Its classing of a given order agreed with a second analysis for all 137 antiferromagnets in our tests, so it is as sure as the calculated order and structure."}, "notes": ["These values belong to the calculated collinear order, which may well not be the real one, and another order would have others.", "The values leave out spin–orbit coupling.", "The remaining notes are on the crystal's structure and ground state.", "The magnetic orders were compared without spin–orbit coupling, which is strong on Ir, and can change which is lowest.", "r²SCAN can choose the wrong magnetic order, or give one to a crystal that really has none."], "caution": "Some of these results are doubtful; see the notes after them.", "values": {"is_altermagnet": false, "largest_spin_moment_within_a_sphere_μB": 0.47, "best_other_order_less_best_altermagnet_meV_per_magnetic_atom": -0.5}, "structure": {"cell": {"a": 7.82, "b": 7.97, "c": 7.37, "beta": 115.85}, "sites": [["Ag", "4a", 0, 0, 0], ["Ir", "4b", 0, 0.5, 0], ["F", "4e", 0, 0.4004, 0.25], ["F", "8f", 0.0612, 0.2764, 0.9536], ["F", "8f", 0.2319, 0.0502, 0.358]], "relaxed_in": "r²SCAN", "starting_structure": "a guess, made by putting other elements into another crystal's structure, and relaxing or resizing it with learned potentials"}, "ground_state": {"method": "r²SCAN", "program": "dft", "energy_above_hull_meV_per_atom": 14, "magnetic_order": "antiferromagnetic", "kind_of_order_is_decided_in_this_method": false}, "notes_on_the_results": {"notes": ["In the calculated order, spins are opposed in all of the Ir–Ir pairs at 3.69 Å. The real crystal's pattern can be another.", "It isn't an altermagnet, since a translation takes one spin's atoms to the other's, which makes the two spins' bands the same at every k-point. Of the orders that were searched, the best altermagnet lies within 1 meV per Ir of it, which is too close to rank. That compares the best order of each sort on the structure and k-points of the search's rougher runs, and so leaves out what each gains by relaxing. The two oppose about the same shares of the near pairs of spins, so a list of orders by those shares may show them as one.", "The remaining notes are on the crystal's structure and ground state.", "The crystal lies 14 meV per atom above another structure of this formula, one built by analogy with a form of AgGeF₅, in space group C2/c too but with its atoms arranged differently.", "The magnetic order is undecided, since the lowest states are too close to rank with confidence.", "The gap depends on the order: in r²SCAN and on the same k-points, another state, with a net moment of 1.0 μB per formula unit, has a gap that is 0.15 eV narrower.", "Without a U, the gap in r²SCAN of a compound with moments on an open d shell can be several times too narrow."]}}